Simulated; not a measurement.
{"formula": "VMn5Si2", "space_group": "R-3m", "property": "plasma frequency and Fermi velocity", "method": {"name": "r²SCAN", "program": "The DFT code and BoltzTraP2 26.3.1", "known_error": "In our tests on 28 metals, its plasma frequencies missed the measured ones by 13% in the median and were mostly too high, most of all in the magnets Fe and FeSn, at 1.7 and 2.6 times the measured."}, "notes": ["BoltzTraP2 interpolated the bands from 266 irreducible k-points. The sums over the Fermi surface are at 300 K, without spin–orbit coupling. The plasma frequency is Drude's, unscreened. All electrons are taken to have one mean free path λ, which isn't calculated. Correlations that make electrons heavier are left out.", "These are the figures of the magnetic order that is given, and can change much with that order.", "The remaining notes are on the crystal's structure and ground state.", "r²SCAN can give a metal moments that are too large, or that the real one lacks, and can choose the wrong order.", "r²SCAN's large moments on Mn made several metals' volumes over 5% too large in our tests."], "values": {"plasma_frequency_eV": 2.44, "rms_fermi_velocity_1e5_m_per_s": 2.42, "resistivity_times_mean_free_path_1e-16_ohm_m2": 21.2, "lowest_plasma_frequency_eV": 2.27, "highest_plasma_frequency_eV": 2.52, "resistivity_times_mean_free_path_along_best_axis_1e-16_ohm_m2": 19.4, "resistivity_times_mean_free_path_along_worst_axis_1e-16_ohm_m2": 25.9, "spin_polarisation_of_current_percent": 100}, "structure": {"cell": {"a": 3.983, "c": 19.523}, "sites": [["V", "3a", 0, 0, 0], ["Mn", "3b", 0, 0, 0.5], ["Mn", "6c", 0, 0, 0.126], ["Mn", "6c", 0, 0, 0.376], ["Si", "6c", 0, 0, 0.2517]], "relaxed_in": "r²SCAN", "starting_structure": "a guess, made by putting other elements into another crystal's structure, and relaxing or resizing it with learned potentials"}, "ground_state": {"method": "r²SCAN", "program": "dft", "energy_above_hull_meV_per_atom": 27, "magnetic_order": "ferrimagnetic"}, "notes_on_the_results": {"notes": ["The plasma frequency is 2.52 eV in the ab plane and 2.27 along c, with a root mean square of 2.44.", "The resistivity times λ is 19.4 × 10⁻¹⁶ Ω m² in the ab plane and 25.9 along c, with a harmonic mean of 21.2.", "The mean plasma frequency is 2.44 eV for the spin of the positive moments and 0.00 eV for the spin of the negative moments, which add in squares. In these sums the two spins have 0.44 and 0.00 states per eV and atom. With one relaxation time, the current's spin polarisation is 100%, in favour of the spin of the positive moments."]}, "run_times": {"this_property": ["r²SCAN single point with band energies, 3 runs (8 atoms, 1,350 k-points, spin-polarised): from 15 s (bands at 98 k-points) to 15 s (bands at 320 k-points) on 16 vCPUs (AMD EPYC), summing to 45 s.", "BoltzTraP2, band interpolation and Boltzmann transport, 2 runs (8 atoms, 9 bands): 5 s (98 irreducible k-points) and 6 s (266 irreducible k-points) on 4 vCPUs (AMD EPYC).", "Together these used 13 vCPU-minutes."]}}